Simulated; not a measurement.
{"formula": "FrTlS", "space_group": "Pnma", "property": "relaxed structure and formation energy", "method": {"name": "r²SCAN+rVV10", "program": "our DFT code", "known_error": "On compounds with a large volume per atom in our tests, it missed measured formation enthalpies by 0.06 eV per atom and volumes by 1.7% on average."}, "notes": ["A learned potential took the relaxation's first steps, and DFT finished it. No distortion of lower symmetry was looked for, except any that an order of spins or orbitals brings, so the crystal may be unstable against one.", "The values with spin–orbit coupling rest on a further run, with no atom moved. All the others leave it out. In our tests on six compounds, our DFT code and VASP differed by 0.01 eV per atom on average in the coupling's effect on the formation energy.", "The hull is built from a list of measured and predicted phases of these elements, in the same method. Most of those were relaxed by a learned potential and then loosely by DFT, which in a few left the potential's cell as it was.", "Our list of phases has no other structure of this formula, so none was compared.", "Nearly all the compounds of Fr from which the hull is built are copies of like elements' compounds, so a missing competing phase is likelier than usual.", "Francium has no stable isotope, so this crystal is radioactive.", "The gap in r²SCAN+rVV10 is typically 20 to 30% too narrow, by our tests."], "structure": {"cell": {"a": 8.285, "b": 4.257, "c": 12.365}, "sites": [["Fr", "4c", 0.0242, 0.25, 0.1987], ["Tl", "4c", 0.3204, 0.25, 0.9515], ["S", "4c", 0.1539, 0.25, 0.6028]], "relaxed_in": "r²SCAN+rVV10", "before_relaxation": {"source": "a guess, made by putting other elements into another crystal's structure, with its cell estimated from like compounds, by learned potentials and a fit to DFT's volumes", "space_group": "Pnma", "cell": {"a": 8.345, "b": 4.283, "c": 12.668}, "sites": [["Fr", "4c", 0.024, 0.25, 0.2012], ["Tl", "4c", 0.3165, 0.25, 0.9536], ["S", "4c", 0.1557, 0.25, 0.6054]]}}, "values": {"formation_energy_eV_per_atom": -0.882, "energy_above_hull_meV_per_atom": 0, "band_gap_eV": 1.81, "gap_is_direct": false, "least_direct_gap_eV": 1.93, "density_g_per_cm3": 7.0, "volume_Å3_per_atom": 36.34, "magnetic_order": "none", "formation_energy_with_spin_orbit_eV_per_atom": -0.861, "band_gap_with_spin_orbit_eV": 1.77, "least_direct_gap_with_spin_orbit_eV": 1.88, "dimensions_of_bonding": 3, "is_polar": false, "nearest_neighbours_Å": {"Tl–S": 2.84, "Fr–S": 3.57}, "neighbours": {"Fr": "4 S (2 at 3.57 and 2 at 3.61 Å) [FrS₄, all to one side, with angles of 72, 73, 100 and 152°]", "Tl": "3 S at 2.84 Å [TlS₃ trigonal pyramid]", "S": "3 Tl at 2.84 Å and 4 Fr (2 at 3.57 and 2 at 3.61 Å)"}, "shortest_distances_of_other_pairs_Å": {"Tl–Tl": 3.85, "Fr–Tl": 3.92}, "lowest_mixture_of_other_formulas": [{"formula": "Fr3TlS3", "space_group": "P2_1/c", "share_of_atoms": 0.778, "formation_energy_eV_per_atom": -1.046, "structure_is_by_analogy": true}, {"formula": "Tl", "share_of_atoms": 0.222}], "energy_above_that_mixture_meV_per_atom": -69}, "notes_on_the_results": {"notes": ["Through its 3 S, Tl shares edges with 2 Tl, and corners with 2 Tl (Tl–S–Tl 97°). That count leaves out Fr.", "The formation energy is relative to bcc Fr (a calculated form, as the solid has never been made), hcp Tl and orthorhombic S₈.", "The relaxed crystal is itself among the listed phases, one built by analogy with a form of CsTlS.", "No moments survive from a start with parallel spins.", "The band gap is indirect, from Γ to the zone-boundary point k = (0.5, 0, 0.5). The least direct gap lies at the zone-boundary point k = (0.5, 0, 0.5). Here k is in the reciprocal axes of the conventional cell."]}, "run_times": {"relaxation_and_ground_state": ["The learned potential PET-MAD, first guess at the structure, which DFT may not use (12 atoms): 12 s on 4 vCPUs (AMD EPYC).", "Our DFT code, r²SCAN+rVV10 single point, 2 runs (12 atoms): 37 s (16 k-points) and 1.9 min (30 k-points, spin-polarised) on 4 vCPUs (Intel Xeon).", "Our DFT code, r²SCAN+rVV10 relaxation, 2 runs (12 atoms): 39 s (135 k-points, 2 steps) and 2.5 min (30 k-points, 9 steps) on 16 vCPUs (Intel Xeon).", "Our DFT code, r²SCAN+rVV10 single point with band energies (12 atoms, 30 k-points, bands at 53 k-points): 20 s on 16 vCPUs (Intel Xeon).", "Our DFT code, r²SCAN+rVV10 single point with band energies, 3 runs (12 atoms, 30 k-points): from 50 s (bands at 7 k-points) to 78 s (bands at 16 k-points) on 4 vCPUs (Intel Xeon), summing to 3.2 min.", "Our DFT code, r²SCAN+rVV10+SOC single point with band energies (12 atoms, 16 k-points, bands at 14 k-points): 2.2 min on 16 vCPUs (Intel Xeon).", "Together these used 1.9 vCPU-hours."]}}